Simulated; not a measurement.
{"formula": "Cs2Li3GaSe4", "space_group": "Ibam", "property": "orbital make-up of the electronic states", "method": {"name": "r²SCAN+rVV10, with Löwdin's projections of the states", "program": "our DFT code", "known_error": "In our tests on 61 crystals, our DFT code and VASP agreed within 0.05 eV on a centre and 1 point on a share nine times in ten, but another choice of orbitals often changes a share by 10 to 60% of itself, and typically moves a centre by 0.1 eV, or by 0.3 for an early metal's d and 0.7 for a metal's p."}, "notes": ["Our DFT code projects the states on free atoms' orbitals, made orthogonal by Löwdin's method, and our own script averages over energy, so counts and shares are approximate.", "A shell's centre is the mean energy of the middle 80% of its filled states, over all its element's atoms, and its marks are the means around their 10% and 90% points. Its count includes its share of the bonds, so a formally empty shell has one too.", "Energies are from the valence-band top, and states are counted down to −17 eV. A shell may have gaps between its marks, so its centre is a mean and needn't be a level. Weight in a distant band can pull a mark far out, and the centre too.", "The shares of the highest filled and the lowest empty state are means over any states that are degenerate with them. Those within 0.3 eV can differ, since a flatter band nearby can outweigh that state.", "The rest of the states lies in shells that aren't named, such as most elements' outer s, or in no orbital, as between the atoms. At the lowest empty state it is so large that the named shells are a poor description. Most metals' empty p shells aren't projected on, so their neighbours' counts and shares take in part of that weight.", "The empty d shell of Cs isn't projected on, so the other atoms' shares take in part of that weight.", "These states are calculated without spin–orbit coupling, which would split Cs 5p and Se 4p.", "The remaining notes are on the crystal's structure and ground state.", "The gap in r²SCAN+rVV10 is typically 20 to 30% too narrow, by our tests."], "structure": {"cell": {"a": 6.039, "b": 12.037, "c": 14.352}, "sites": [["Cs", "8j", 0.2369, 0.1266, 0], ["Li", "4a", 0, 0, 0.25], ["Li", "8g", 0, 0.2434, 0.25], ["Ga", "4b", 0.5, 0, 0.25], ["Se", "16k", 0.2313, 0.381, 0.154]], "relaxed_in": "r²SCAN+rVV10", "starting_structure": "a guess, made by putting other elements into another crystal's structure, and relaxing or resizing it with learned potentials"}, "values": {"filled_shells": {"Cs 5p": {"electrons_per_atom": 6.0, "centre_eV": -7.83, "lower_mark_eV": -8.1, "upper_mark_eV": -7.6}, "Ga 4s": {"electrons_per_atom": 1.0, "centre_eV": -6.44, "lower_mark_eV": -12.2, "upper_mark_eV": -5.0}, "Ga 4p": {"electrons_per_atom": 1.8, "centre_eV": null, "lower_mark_eV": null, "upper_mark_eV": -1.9}, "Se 4p": {"electrons_per_atom": 5.1, "centre_eV": -1.23, "lower_mark_eV": -3.1, "upper_mark_eV": -0.3}}, "shares_within_0.3_eV_of_the_valence_band_top_percent": {"Se 4p": 97, "the rest": 3}, "shares_within_0.3_eV_of_the_conduction_band_bottom_percent": {"Ga 4s": 33, "Se 4p": 32, "Ga 4p": 2, "the rest": 34}, "shares_of_the_highest_filled_state_percent": {"Se 4p": 98, "the rest": 1}, "shares_of_the_lowest_empty_state_percent": {"Se 4p": 20, "Ga 4s": 17, "the rest": 62}}, "ground_state": {"method": "r²SCAN+rVV10", "program": "our DFT code", "energy_above_hull_meV_per_atom": 0, "magnetic_order": "none"}, "notes_on_the_results": {"notes": ["Part of Ga 4p lies far down, among the s bands, which pull its lower mark down to −11.5 eV, and can pull its centre too, which comes out at −4.90 eV, so neither is given as a value.", "The highest energy at which Cs 5p holds most of the states is −7.46 eV, and the next band begins 2.30 eV above that."]}, "run_times": {"this_property": ["Our DFT code, r²SCAN+rVV10 single point with density of states (20 atoms, 5×5×5 k-mesh, 11×11×11 k-mesh for the density of states): 2.0 min on 16 vCPUs (Intel Xeon)."]}}